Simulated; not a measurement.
{"formula": "Ag2MgF8", "space_group": "P2_1/c", "property": "Raman spectrum", "method": {"name": "harmonic modes at Γ, from force constants, Born charges and Raman tensors by perturbation theory in r²SCAN, with Placzek's formula for a powder's areas at 532 nm and 300 K, off resonance", "program": "The DFT code, with our own scripts for the modes, their symmetries and their areas", "known_error": "In our tests on 40 insulators, half of 110 measured Raman lines were met within 1.4%, and nine in ten within 7%; the line of largest area was the one that is measured strongest in 8 of 10 crystals (whose spectra we took from memory), and no efficiency was set against a measured one."}, "notes": ["Strongest means of largest area. Widths aren't calculated, and a narrow line may stand taller.", "Only a few kinds of bond are examined in naming a mode's motion, so it may also stretch others.", "The remaining notes are on the crystal's structure and ground state.", "In our tests on oxides and fluorides of Cu or Ag that is beyond divalent, the gap in r²SCAN was typically 45 to 65% narrower than HSE06's, which may itself be too wide."], "caution": "Some of these results are doubtful; see the notes after them.", "structure": {"cell": {"a": 5.47, "b": 5.186, "c": 10.903, "beta": 108.99}, "sites": [["Ag", "4e", 0.3609, 0.2227, 0.3263], ["Mg", "2a", 0, 0, 0], ["F", "4e", 0.0601, 0.1381, 0.1795], ["F", "4e", 0.1585, 0.2013, 0.4425], ["F", "4e", 0.3334, 0.6908, 0.5306], ["F", "4e", 0.4389, 0.7305, 0.2871]], "relaxed_in": "r²SCAN", "starting_structure": "a guess, made by putting other elements into another crystal's structure, and relaxing or resizing it with learned potentials"}, "values": {"lines_allowed_by_symmetry": 30, "strongest_line_cm-1": 549, "strongest_line_percent_of_area": 57, "strongest_line_efficiency_1e-9_per_cm_per_sr": 1400, "total_efficiency_1e-9_per_cm_per_sr": 2500, "lines": [{"frequency_cm-1": 40, "symmetry": "Ag", "area_percent_of_strongest": null, "kinetic_energy_and_motion": "Ag 58%, F 42%"}, {"frequency_cm-1": 69, "symmetry": "Ag", "area_percent_of_strongest": 3, "kinetic_energy_and_motion": "F 63%, Ag 37%"}, {"frequency_cm-1": 82, "symmetry": "Bg", "area_percent_of_strongest": "<1", "kinetic_energy_and_motion": "F 58%, Ag 42%"}, {"frequency_cm-1": 86, "symmetry": "Bg", "area_percent_of_strongest": "<1", "kinetic_energy_and_motion": "Ag 63%, F 37%"}, {"frequency_cm-1": 89, "symmetry": "Ag", "area_percent_of_strongest": 1, "kinetic_energy_and_motion": "F 56%, Ag 44%"}, {"frequency_cm-1": 117, "symmetry": "Bg", "area_percent_of_strongest": "<1", "kinetic_energy_and_motion": "Ag 75%, F 25%"}, {"frequency_cm-1": 127, "symmetry": "Bg", "area_percent_of_strongest": 3, "kinetic_energy_and_motion": "F 90%"}, {"frequency_cm-1": 128, "symmetry": "Ag", "area_percent_of_strongest": 3, "kinetic_energy_and_motion": "F 72%, Ag 28%"}, {"frequency_cm-1": 155, "symmetry": "Ag", "area_percent_of_strongest": 6, "kinetic_energy_and_motion": "F 84%, Ag 16%"}, {"frequency_cm-1": 160, "symmetry": "Bg", "area_percent_of_strongest": 4, "kinetic_energy_and_motion": "F 82%, Ag 18%"}, {"frequency_cm-1": 177, "symmetry": "Ag", "area_percent_of_strongest": 1, "kinetic_energy_and_motion": "F 69%, Ag 31%"}, {"frequency_cm-1": 202, "symmetry": "Bg", "area_percent_of_strongest": 1, "kinetic_energy_and_motion": "F 92%"}, {"frequency_cm-1": 213, "symmetry": "Ag", "area_percent_of_strongest": "<1", "kinetic_energy_and_motion": "F 97%"}, {"frequency_cm-1": 221, "symmetry": "Bg", "area_percent_of_strongest": 9, "kinetic_energy_and_motion": "F 96%"}, {"frequency_cm-1": 236, "symmetry": "Ag", "area_percent_of_strongest": "<1", "kinetic_energy_and_motion": "F 86%"}, {"frequency_cm-1": 262, "symmetry": "Bg", "area_percent_of_strongest": "<1", "kinetic_energy_and_motion": "F 80%, Ag 20%"}, {"frequency_cm-1": 265, "symmetry": "Ag", "area_percent_of_strongest": 11, "kinetic_energy_and_motion": "F 97%"}, {"frequency_cm-1": 274, "symmetry": "Bg", "area_percent_of_strongest": "<1", "kinetic_energy_and_motion": "F 95%"}, {"frequency_cm-1": 285, "symmetry": "Bg", "area_percent_of_strongest": "<1", "kinetic_energy_and_motion": "F 97%"}, {"frequency_cm-1": 295, "symmetry": "Ag", "area_percent_of_strongest": "<1", "kinetic_energy_and_motion": "F 94%"}, {"frequency_cm-1": 319, "symmetry": "Ag", "area_percent_of_strongest": 11, "kinetic_energy_and_motion": "F 93%"}, {"frequency_cm-1": 325, "symmetry": "Bg", "area_percent_of_strongest": "<1", "kinetic_energy_and_motion": "F 94%"}, {"frequency_cm-1": 469, "symmetry": "Bg", "area_percent_of_strongest": "<1", "kinetic_energy_and_motion": "F 100%; stretches Ag–F"}, {"frequency_cm-1": 482, "symmetry": "Ag", "area_percent_of_strongest": 7, "kinetic_energy_and_motion": "F 100%; stretches Ag–F"}, {"frequency_cm-1": 530, "symmetry": "Bg", "area_percent_of_strongest": 2, "kinetic_energy_and_motion": "F 98%; stretches Ag–F"}, {"frequency_cm-1": 549, "symmetry": "Ag", "area_percent_of_strongest": 100, "kinetic_energy_and_motion": "F 98%; stretches Ag–F"}, {"frequency_cm-1": 562, "symmetry": "Ag", "area_percent_of_strongest": 5, "kinetic_energy_and_motion": "F 74%, Ag 26%; stretches Ag–F"}, {"frequency_cm-1": 587, "symmetry": "Bg", "area_percent_of_strongest": "<1", "kinetic_energy_and_motion": "F 77%, Ag 23%; stretches Ag–F"}, {"frequency_cm-1": 596, "symmetry": "Ag", "area_percent_of_strongest": "<1", "kinetic_energy_and_motion": "F 75%, Ag 25%; stretches Ag–F"}, {"frequency_cm-1": 642, "symmetry": "Bg", "area_percent_of_strongest": "<1", "kinetic_energy_and_motion": "F 77%, Ag 23%; stretches Ag–F"}], "optical_modes_by_where_symmetry_allows_them": {"Raman": "15Ag + 15Bg", "infrared": "17Au + 16Bu"}, "mean_electronic_permittivity": 2.91}, "ground_state": {"method": "r²SCAN", "program": "dft", "energy_above_hull_meV_per_atom": 0, "magnetic_order": "none"}, "notes_on_the_results": {"notes": ["Its lines under 50 cm⁻¹ aren't counted among the strongest, in the shares or in the efficiencies. They lie close to the laser's own line, and their areas go nearly as the inverse square of an unsure frequency. As calculated, and in percent of the strongest line above 50 cm⁻¹, the area is 1 at 40 cm⁻¹.", "In the vibration at 549 cm⁻¹, with the largest move of an atom taken as 0.1 Å, the first-order changes of length include +0.05 to +0.11 Å for Ag–F (1.90 to 1.94 Å long, and changing most at 1.94) and −0.08 to −0.05 Å for Mg–F (1.97 to 2.01 Å long, and changing most at 2.01).", "For the three strongest lines above 50 cm⁻¹, the sites with at least 15% of the kinetic energy are: F1 (47%), F4 (19%) and F3 (18%) in the Ag line at 549 cm⁻¹; F3 (39%), F1 (29%) and F2 (20%) in the Ag line at 265 cm⁻¹; F2 (49%), F1 (20%) and F3 (19%) in the Ag line at 319 cm⁻¹. An element's sites are numbered in the structure's order.", "With a least direct gap of only 1.61 eV in r²SCAN, the Raman strengths are rough, and in our test a gap of 1.2 eV gave ZnO the wrong strongest line. They grow fast as a gap narrows, so any error in the gap shows in them, and a laser of 2.33 eV that is near the real gap, or above it, gives other strengths, by resonance.", "A separate calculation of its harmonic spectrum, by frozen waves, found no imaginary mode at its own wavevectors."]}, "run_times": {"this_property": ["r²SCAN DFPT Γ-point phonons, permittivity and Born charges with their ground state (22 atoms, 48 k-points, further k-points of its own for the field's response): 95 s on 16 vCPUs (Intel Xeon).", "r²SCAN DFPT Raman tensors and χ⁽²⁾ with their ground state (22 atoms, 75 k-points, further k-points of its own for the field's response): 1.8 min on 16 vCPUs (AMD EPYC).", "Together these used 55 vCPU-minutes."]}}